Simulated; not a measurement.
{"formula": "SrNi2S4", "space_group": "P2_1/m", "property": "Seebeck coefficient against doping and temperature", "of": {"carriers": "electrons"}, "method": {"name": "Boltzmann equation at a constant relaxation time, on HSE06's bands with spin–orbit coupling, as our own script fitted them to its levels and r²SCAN's", "program": "The DFT code and BoltzTraP2 26.3.1", "known_error": "In our tests on 16 doped crystals with gaps under 1 eV in r²SCAN, it missed 66 measured coefficients by 20 μV/K in the median, and nine in ten by under 70."}, "notes": ["BoltzTraP2 interpolated the bands from 274 k-points that symmetry leaves distinct, and misses further points near the edges by about 1 meV.", "Each mass is that of one parabolic band with as many electrons and the same conductivity or Seebeck coefficient.", "The values without an axis are for grains of all orientations side by side. In so low a symmetry the axes are the conductivity's principal ones, which are found anew at each doping and temperature.", "While one sign of carrier conducts, the coefficient depends on how the relaxation time changes with energy, and not on its length. The second set of values has scattering in proportion to the density of states, which in doped crystals missed measurements by more, nearly always falling short, and sometimes had the wrong sign.", "The highest power factor is sought among the dopings of 10¹⁷ to 10²¹ per cm³ that give the coefficient the carriers' own sign, and leave the Fermi level within 0.5 eV of the gap.", "Doping only moves the Fermi level in the static crystal's bands, which is crude at 10²¹ per cm³. Phonon drag and polarons are left out, and whether the crystal can be so doped or so heated isn't calculated."], "caution": "Some of these results are doubtful; see the notes after them.", "values": {"seebeck_coefficient_microvolt_per_K": null}, "structure": {"cell": {"a": 6.291, "b": 6.437, "c": 6.968, "beta": 107.98}, "sites": [["Sr", "2e", 0.2984, 0.25, 0.5007], ["Ni", "2a", 0, 0, 0], ["Ni", "2e", 0.5159, 0.25, 0.0066], ["S", "2e", 0.0369, 0.25, 0.7966], ["S", "2e", 0.8018, 0.25, 0.5048], ["S", "4f", 0.3636, 0.0065, 0.1384]], "relaxed_in": "r²SCAN", "starting_structure": "a guess, made by putting other elements into a known structure and scaling its cell"}, "ground_state": {"method": "r²SCAN", "program": "dft", "energy_above_hull_meV_per_atom": 86, "magnetic_order": "none"}, "notes_on_the_results": {"notes": ["The fit to HSE06's levels misses by more than our check allows. So the figures are only a guide, and aren't counted as this crystal's values.", "The bands are r²SCAN's, corrected by a fit to HSE06's own levels at 63 k-points. Near the edges the fit misses a point that is left out of it by about 36 meV, on average.", "The bands have a gap of 1.86 eV, against a gap of 0.69 eV in r²SCAN with spin–orbit coupling.", "Within 0.3 eV of their bottom, the conduction bands have minima at the zone-boundary point k = (0.5, 0, −0.5) (one valley). Here k is in the reciprocal axes of the conventional cell. Near the valence band's top the fit misses one of HSE06's own levels by 98 meV. Valleys with a barrier of under 15 meV between them count as one.", "The remaining notes are on the crystal's structure and ground state.", "At its size, the gap in r²SCAN is typically 20 to 40% too narrow, by our tests, and can be under half the real one."]}, "run_times": {"this_property": ["r²SCAN+SOC single point with band energies, 7 runs (14 atoms, 72 k-points): from 23 s (bands at 9 k-points) to 55 s (bands at 68 k-points) on 16 vCPUs, summing to 4.4 min.", "Gaussian-process model of a hybrid's correction to the bands, 5 runs: 1 to 3 s each on 4 vCPUs (AMD EPYC), summing to 10 s.", "HSE06+SOC single point with band energies, 5 runs (14 atoms, 20 k-points, light settings): from 2.2 min (bands at 12 k-points) to 2.6 min (bands at 9 k-points) on 16 vCPUs (Intel Xeon), summing to 12 min.", "BoltzTraP2, band interpolation and Boltzmann transport (14 atoms, 14 bands, 274 irreducible k-points): 4 s on 4 vCPUs (AMD EPYC).", "BoltzTraP2, band interpolation and search for valleys (14 atoms, 14 bands, 274 irreducible k-points): 3 s on 4 vCPUs (AMD EPYC).", "Together these used 4.4 vCPU-hours."]}}